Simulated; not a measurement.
{"subject": "Segregation of Zn to the Σ19 (116)[1-10] symmetric tilt boundary of Mo (bcc)", "series": ["Guests at the Σ19 (116)[1-10] symmetric tilt boundary of Mo (bcc), in which the guest changes", "Zn at the grain boundaries of Mo (bcc), in which the boundary changes", "Zn at the Σ19 (116)[1-10] symmetric tilt boundary of bcc metals, in which the host changes"], "method": "Plane-wave PAW r²SCAN, at a cutoff of 450 eV, with no spin–orbit coupling, zero-point energy or entropy. The periodic cell has 108 sites and one guest for every 0.61 nm² of the boundary, 8.2 Å from its images. Its size is fixed, and its second boundary, whose atoms are held, is 14.1 Å away. The learned potential PET-MAD proposed forms at the boundary from 30 starts. r²SCAN relaxed 6 of those forms, mostly the likeliest to be lowest. The perfect crystal, in a cell of 128 sites, was searched likewise. The starts had the guest both on sites and in holes, and an atom that it replaces goes to the perfect crystal. A guest beside a vacancy wasn't tried, and a large one may lie lower there. Relaxations ran to 0.015 eV/Å, looser than the program's default, on 6 k-points with a Gaussian smearing of 0.25 eV. Each energy is a single point on 32 k-points, at a smearing of 0.15 eV, with a search for lower electronic states, extrapolated to no smearing. In those the program solves a few k-points and interpolates to the rest, which isn't its default, and the search's trials take a coarser mesh. The other cells' meshes are about as dense. The other methods are such single points on r²SCAN's lowest structures, scaled to their own volume of Mo: PBEsol (300 eV, lengths × 0.9932) and RPBE (300 eV, lengths × 1.008). Neighbours are an element's atoms up to 1.25 times as far as its nearest. A segregation energy is a form's energy less that of the guest's lowest form in the perfect crystal, so a negative one means that the boundary binds it. Whether the guest would dissolve or precipitate isn't tested.", "known_errors": "In our tests on 14 cases in metals, twice the area moved the lowest segregation energy by 0.04 eV on average (6% of the mean size, and at most 0.20 eV), and the change in the work of separation by 0.05 eV on average (5% of the mean size, and at most 0.39 eV). Harder searches on other potentials found a form over 0.05 eV lower, in the bulk or at the boundary, in none of 40 random cases, and on the faces in 1 of 40.", "lab_check": "This sort missed its lab check, of segregation energies in metals. Differences between guests' enthalpies in one metal were off by 0.43 eV, or 139% of their measured size. The median of three of our higher-energy boundaries stood for a polycrystal. Ours is the lowest site's energy at 0 K, while a measurement is made hot, and averages over many sites.", "clean_boundary": {"method": "r²SCAN", "crystal": "bcc", "sigma": 19, "disorientation_deg": 26.53, "energy_J_m2": 2.155, "excess_volume_A": 0.3, "work_of_separation_J_m2": 4.65, "roomiest_hole_radius_A": 2.23, "roomiest_hole_radius_in_the_bulk_A": 1.76, "repeat_in_coincidence_cells": 1, "found_by": "A search of 2,052 trials on interatomic potentials, ranked by the learned PET-MAD, varied the grains' slide, the boundary's number of atoms and its repeat, at the crystal's composition. r²SCAN relaxed the lowest candidates, and this is the lowest of those that ended soundly, or the simplest that ties with it. Another form lies within 3% of its energy."}, "in_the_perfect_crystal": [{"form": "in place of Mo", "r²SCAN": {"site_without_the_guest": {"neighbours": "14 Mo at a mean 2.91 Å", "Voronoi_volume_A3": 15.6}, "guest_to_neighbours_A": {"Mo": [2.76, 2.76, 2.76, 2.76, 2.76, 2.76, 2.76, 2.76, 3.11, 3.11, 3.11, 3.11, 3.11, 3.11]}, "guest_Voronoi_volume_A3": 15.9, "largest_move_of_the_host_A": 0.04, "guest_Bader_charge_e": -0.15}}], "at_the_boundary": [{"form": "in place of Mo, 0.5 Å from the plane (the tightest site)", "such_places_per_nm2": 3.27, "r²SCAN": {"site_without_the_guest": {"neighbours": "11 Mo at a mean 2.75 Å", "Voronoi_volume_A3": 14.7}, "guest_to_neighbours_A": {"Mo": [2.58, 2.6, 2.61, 2.61, 2.61, 2.63, 2.63, 2.74, 2.76, 3.09, 3.09]}, "guest_Voronoi_volume_A3": 14.3, "largest_move_of_the_host_A": 0.13, "guest_Bader_charge_e": -0.46, "segregation_energy_eV": -1.02}}, {"form": "in place of Mo, 0.9 Å from the plane", "such_places_per_nm2": 3.27, "r²SCAN": {"site_without_the_guest": {"neighbours": "11 Mo at a mean 2.79 Å", "Voronoi_volume_A3": 15.7}, "guest_to_neighbours_A": {"Mo": [2.57, 2.6, 2.6, 2.63, 2.64, 2.64, 2.68, 2.72, 2.78, 3.11, 3.11]}, "guest_Voronoi_volume_A3": 14.7, "largest_move_of_the_host_A": 0.24, "guest_Bader_charge_e": -0.44, "segregation_energy_eV": -0.87}}, {"form": "in place of Mo, 1.6 Å from the plane", "such_places_per_nm2": 3.27, "r²SCAN": {"site_without_the_guest": {"neighbours": "11 Mo at a mean 2.92 Å", "Voronoi_volume_A3": 18.3}, "guest_to_neighbours_A": {"Mo": [2.74, 2.74, 2.81, 2.86, 2.86, 2.94, 2.95, 2.96, 3.2, 3.2, 3.33, 3.36, 3.36]}, "guest_Voronoi_volume_A3": 19.1, "largest_move_of_the_host_A": 0.15, "guest_Bader_charge_e": -0.11, "segregation_energy_eV": -0.47}}, {"form": "in place of Mo, 1.0 Å from the plane (the roomiest site)", "such_places_per_nm2": 3.27, "r²SCAN": {"site_without_the_guest": {"neighbours": "11 Mo at a mean 2.99 Å", "Voronoi_volume_A3": 19.6}, "guest_to_neighbours_A": {"Mo": [2.73, 2.75, 2.85, 2.93, 2.93, 2.97, 2.97, 3.11, 3.27, 3.27, 3.33, 3.33]}, "guest_Voronoi_volume_A3": 19.8, "largest_move_of_the_host_A": 0.12, "guest_Bader_charge_e": -0.05, "segregation_energy_eV": -0.38}}, {"form": "interstitial, 0.4 Å from the plane", "such_places_per_nm2": 3.27, "r²SCAN": {"nearest_site_of_the_clean_cell_A": 2.1, "guest_to_neighbours_A": {"Mo": [2.42, 2.48, 2.52, 2.54, 2.56, 2.56, 2.58]}, "guest_Voronoi_volume_A3": 14.6, "largest_move_of_the_host_A": 0.33, "guest_Bader_charge_e": -0.49, "segregation_energy_eV": -0.21}}, {"form": "interstitial, 0.9 Å from the plane", "such_places_per_nm2": 3.27, "r²SCAN": {"nearest_site_of_the_clean_cell_A": 1.91, "guest_to_neighbours_A": {"Mo": [2.39, 2.45, 2.55, 2.55, 2.57, 2.59, 2.6]}, "guest_Voronoi_volume_A3": 14.7, "largest_move_of_the_host_A": 0.47, "guest_Bader_charge_e": -0.48, "segregation_energy_eV": -0.12}}], "lowest_form": {"segregation_energy_eV": {"r²SCAN": -1.02, "PBEsol": -0.96, "RPBE": -0.84}, "agreement": "The methods agree on the sign. In r²SCAN, PBEsol and RPBE the boundary binds the guest. They span 0.18 eV, or 18% of the largest."}, "cohesion": {"method": "The cell is parted at the weakest cut that was found for the clean boundary (others may be as weak) by 13 Å of vacuum, with a dipole correction, and relaxed. The change in the work of separation is the guest's energy on the faces less that in its lowest form at the boundary (Rice and Wang's measure), so a positive one strengthens it and a negative one embrittles it. This is ideal brittle parting, with no plasticity, and it matters only as far as the guest gathers there. r²SCAN relaxed 3 of the potential's forms on the faces. Some places that would also draw an added Mo atom out of the perfect crystal aren't counted for an added guest.", "lab_check": "This sort passed its lab check, of the sign of a guest's effect on cohesion in metals. Most of those measurements are loose, and the size of the change is unchecked.", "with_the_guest_in_its_lowest_form_on_or_just_under_either_face": {"form": "in place of Mo, 0.3 Å beneath the outermost plane of a face, though open to the vacuum", "r²SCAN": {"site_without_the_guest": {"neighbours": "5 Mo at a mean 2.67 Å"}, "guest_to_neighbours_A": {"Mo": [2.69, 2.72, 2.72, 2.74, 3.1, 3.1, 3.11, 3.21, 3.21]}, "largest_move_of_the_host_A": 0.1, "guest_Bader_charge_e": -0.21, "change_in_work_function_eV": 0.02, "segregation_energy_eV": -1.84}, "change_in_work_of_separation_eV_per_guest": {"r²SCAN": -0.82, "PBEsol": -0.82, "RPBE": -0.93}, "at_this_coverage": {"r²SCAN": {"J_m2": -0.21, "percent_of_the_clean_work": -4.6}}, "agreement": "The methods agree on the sign. In r²SCAN, PBEsol and RPBE it lowers the work of separation of the boundary. They span 0.11 eV, or 12% of the largest."}, "with_the_guest_left_where_that_cut_finds_it": {"form": "in place of Mo, in the outermost plane of a face", "r²SCAN": {"site_without_the_guest": {"neighbours": "5 Mo at a mean 2.65 Å"}, "guest_to_neighbours_A": {"Mo": [2.63, 2.69, 2.69, 2.76, 2.97, 2.97, 3.03]}, "largest_move_of_the_host_A": 0.17, "guest_Bader_charge_e": -0.25, "change_in_work_function_eV": 0.13, "segregation_energy_eV": -1.78}, "change_in_work_of_separation_eV_per_guest": {"r²SCAN": -0.75, "PBEsol": -0.76, "RPBE": -0.88}, "at_this_coverage": {"r²SCAN": {"J_m2": -0.2, "percent_of_the_clean_work": -4.2}}, "agreement": "The methods agree on the sign. In r²SCAN, PBEsol and RPBE it lowers the work of this parting, which isn't the easiest. They span 0.13 eV, or 15% of the largest."}}, "structure": {"about": "The lowest form at the boundary, relaxed in r²SCAN, in Å, from the guest outwards. The boundary is normal to z.", "cell": [[4.456, 6.867, 0.0], [-4.456, 6.867, 0.0], [0.0, 0.0, 28.196]], "atoms": "Zn 0.00 0.00 0.00; Mo 0.00 -1.98 1.65; Mo 0.00 2.57 0.40; Mo 0.00 -2.08 -1.58; Mo 2.23 0.24 -1.35; Mo -2.23 0.24 -1.35; Mo 2.25 0.29 1.33; Mo -2.25 0.29 1.33; Mo 0.00 0.57 -2.68; Mo 0.00 0.64 2.68; Mo -2.18 -2.18 0.00; Mo 2.18 -2.18 0.00; Mo -2.23 2.75 -2.08; Mo 2.23 2.75 -2.08; Mo 2.22 2.80 2.07; Mo -2.22 2.80 2.07; Mo -2.23 -1.65 -3.16; Mo 2.23 -1.65 -3.16; Mo 2.23 -1.56 3.20; Mo -2.23 -1.56 3.20; Mo 0.00 -4.36 0.48; Mo 0.00 3.07 -3.63; Mo 0.00 3.14 3.68; Mo 0.00 -1.27 -4.69; Mo 2.23 0.93 -4.24; Mo -2.23 0.93 -4.24; Mo 0.00 -1.18 4.74; Mo -2.22 1.00 4.26; Mo 2.22 1.00 4.26; Mo 0.00 4.79 -1.57; Mo 0.00 4.90 1.67; Mo 0.00 -3.72 3.68; Mo 0.00 -3.79 -3.65; Mo 0.00 1.26 -5.72; Mo 0.00 1.35 5.75; Mo -2.23 -3.36 5.22; Mo 2.23 -3.36 5.22; Mo -2.23 3.43 -5.21; Mo 2.23 3.43 -5.21; Mo 2.22 -0.91 -6.24; Mo -2.22 -0.91 -6.24; Mo 2.22 -0.82 6.28; Mo -2.22 -0.82 6.28; Mo 0.00 6.79 -0.03; Mo 0.00 -6.20 2.79; Mo 0.00 -6.27 -2.77; Mo 0.00 5.60 -4.69; Mo 0.00 5.68 4.74; Mo 0.00 -2.99 6.77; Mo 0.00 -3.09 -6.73; Mo 0.00 3.78 -6.73; Mo 2.23 1.62 -7.28; Mo -2.23 1.62 -7.28; Mo 0.00 3.87 6.77; Mo 0.00 -0.55 -7.78; Mo 0.00 -0.45 7.81; Mo -2.23 1.72 7.32; Mo 2.23 1.72 7.32; Mo 0.00 -5.52 5.78; Mo 0.00 -5.61 -5.75; Mo -2.23 -2.63 8.31; Mo 2.23 -2.63 8.31; Mo 2.23 -2.73 -8.28; Mo -2.23 -2.73 -8.28; Mo 0.00 1.98 -8.83; Mo 0.00 2.07 8.84; Mo -2.23 -0.19 -9.32; Mo 2.23 -0.19 -9.32; Mo -2.23 -0.09 9.37; Mo 2.23 -0.09 9.37; Mo 0.00 6.32 -7.78; Mo 0.00 -4.79 8.85; Mo 0.00 -2.29 9.80; Mo 0.00 -2.37 -9.79; Mo 0.00 -4.88 -8.83; Mo 0.00 6.41 7.81; Mo 0.00 4.49 -9.80; Mo 0.00 4.57 9.80; Mo 2.23 2.33 -10.37; Mo -2.23 2.33 -10.37; Mo 0.00 0.18 -10.87; Mo 0.00 0.30 10.90; Mo -2.23 2.43 10.42; Mo 2.23 2.44 10.42; Mo 2.23 -2.03 -11.29; Mo -2.23 -2.03 -11.29; Mo -2.23 -1.94 11.30; Mo 2.23 -1.94 11.31; Mo 0.00 2.69 -11.96; Mo 0.00 2.77 11.98; Mo -2.23 0.58 -12.41; Mo 2.23 0.58 -12.41; Mo 0.00 -4.10 11.98; Mo 0.00 -4.18 -11.96; Mo 0.00 -6.57 10.90; Mo -2.23 0.72 12.52; Mo 2.23 0.72 12.52; Mo 0.00 -6.69 -10.87; Mo 0.00 -1.58 12.69; Mo 0.00 -1.68 -12.74; Mo 0.00 5.29 12.69; Mo 0.00 5.19 -12.74; Mo -2.23 2.99 -13.59; Mo 2.23 2.99 -13.59; Mo 0.00 0.86 14.08; Mo -2.23 -1.32 14.07; Mo 2.23 -1.32 14.07; Mo 0.00 -6.01 14.08"}, "run_times": ["relaxations with the learned potential PET-MAD, which propose the guest's sites, 3 runs (108 to 128 atoms): 49 to 122 s each on 16 vCPUs (AMD EPYC, Intel Xeon).", "r²SCAN relaxation, 18 runs (108 to 129 atoms): 177 to 2,794 s each on 8 vCPUs (AMD EPYC, Intel Xeon).", "r²SCAN single point, with a search for lower electronic states, in the DFT code, 2 runs (108 to 128 atoms): 340 to 644 s each on 16 vCPUs (AMD EPYC).", "r²SCAN single point, with a search for lower electronic states, in the DFT code, 2 runs (108 to 128 atoms): 38 to 53 s each on one H200.", "PBEsol stresses of the perfect crystal, for its lattice, in the DFT code (1 atoms): 5 s on 16 vCPUs (AMD EPYC).", "PBEsol single point, with a search for lower electronic states, in the DFT code (128 atoms): 22 s on one H200.", "PBEsol single point, with a search for lower electronic states, in the DFT code (128 atoms): 144 s on 16 vCPUs (AMD EPYC).", "RPBE stresses of the perfect crystal, for its lattice, in the DFT code (1 atoms): 4 s on 16 vCPUs (AMD EPYC).", "RPBE single point, with a search for lower electronic states, in the DFT code (128 atoms): 20 s on one H200.", "RPBE single point, with a search for lower electronic states, in the DFT code (128 atoms): 100 s on 16 vCPUs (AMD EPYC).", "r²SCAN single point, with a search for lower electronic states, in the DFT code, 8 runs (108 to 109 atoms): 33 to 63 s each on one H100.", "PBEsol single point, with a search for lower electronic states, in the DFT code, 5 runs (108 atoms): 562 to 1,748 s each on 8 vCPUs (AMD EPYC, Intel Xeon).", "RPBE single point, with a search for lower electronic states, in the DFT code, 5 runs (108 atoms): 510 to 1,005 s each on 8 vCPUs (AMD EPYC, AMD EPYC 9755, Intel Xeon)."]}